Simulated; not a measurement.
{"formula": "AuIn5Te8", "space_group": "P-42m", "property": "orbital make-up of the electronic states", "method": {"name": "r²SCAN+rVV10, with Löwdin's projections of the states", "program": "our DFT code", "known_error": "In our tests on 61 crystals, our DFT code and VASP agreed within 0.05 eV on a centre and 1 point on a share nine times in ten, but another choice of orbitals often changes a share by 10 to 60% of itself, and typically moves a centre by 0.1 eV, or by 0.3 for an early metal's d and 0.7 for a metal's p."}, "notes": ["Our DFT code projects the states on free atoms' orbitals, made orthogonal by Löwdin's method, and our own script averages over energy, so counts and shares are approximate.", "A shell's centre is the mean energy of the middle 80% of its filled states, over all its element's atoms, and its marks are the means around their 10% and 90% points. Its count includes its share of the bonds, so a formally empty shell has one too.", "Energies are from the valence-band top, and states are counted down to −12 eV, or −17 for In 5s, In 5p, Te 5s and Te 5p. A shell may have gaps between its marks, so its centre is a mean and needn't be a level. Weight in a distant band can pull a mark far out, and the centre too.", "The shares of the highest filled and the lowest empty state are means over any states that are degenerate with them. Those within 0.3 eV can differ, since a flatter band nearby can outweigh that state.", "The rest of the states lies in shells that aren't named, such as most elements' outer s, or in no orbital, as between the atoms. Most metals' empty p shells aren't projected on, so their neighbours' counts and shares take in part of that weight.", "These states are calculated without spin–orbit coupling, which would split Au 5d, In 5p and Te 5p.", "The remaining notes are on the crystal's structure and ground state.", "Without spin–orbit coupling, a narrow gap in r²SCAN+rVV10 of a compound of Sb, Te, Hg or Tl can be too wide as well as too narrow.", "With spin–orbit coupling a gap in r²SCAN+rVV10 is usually too narrow, so it needn't be nearer the real one than the gap without."], "structure": {"cell": {"a": 6.218, "c": 12.54}, "sites": [["Au", "1a", 0, 0, 0], ["In", "1b", 0.5, 0.5, 0.5], ["In", "4m", 0, 0.5, 0.2425], ["Te", "4n", 0.2228, 0.2228, 0.387], ["Te", "4n", 0.271, 0.271, 0.8918]], "relaxed_in": "r²SCAN+rVV10", "starting_structure": "a guess, made by putting other elements into another crystal's structure, and relaxing or resizing it with learned potentials"}, "values": {"filled_shells": {"Au 5d": {"electrons_per_atom": 9.8, "centre_eV": -3.4, "lower_mark_eV": -4.4, "upper_mark_eV": -1.2}, "In 5s": {"electrons_per_atom": 1.1, "centre_eV": -6.26, "lower_mark_eV": -11.5, "upper_mark_eV": -3.7}, "In 5p": {"electrons_per_atom": 1.7, "centre_eV": null, "lower_mark_eV": null, "upper_mark_eV": -1.6}, "Te 5s": {"electrons_per_atom": 1.7, "centre_eV": -11.21, "lower_mark_eV": -12.1, "upper_mark_eV": -7.1}, "Te 5p": {"electrons_per_atom": 4.3, "centre_eV": -2.72, "lower_mark_eV": -5.4, "upper_mark_eV": -0.8}}, "shares_within_0.3_eV_of_the_valence_band_top_percent": {"Te 5p": 77, "Au 5d": 14, "In 5p": 4, "In 5s": 1, "Te 5s": 1, "the rest": 3}, "shares_within_0.3_eV_of_the_conduction_band_bottom_percent": {"Te 5p": 40, "In 5s": 38, "Te 5s": 10, "In 5p": 6, "Au 5d": 2, "the rest": 4}, "shares_of_the_highest_filled_state_percent": {"Te 5p": 81, "Au 5d": 11, "In 5p": 5, "the rest": 2}, "shares_of_the_lowest_empty_state_percent": {"In 5s": 44, "Te 5p": 36, "Te 5s": 14, "Au 5d": 1, "the rest": 4}}, "ground_state": {"method": "r²SCAN+rVV10", "program": "our DFT code", "energy_above_hull_meV_per_atom": 4, "magnetic_order": "none"}, "notes_on_the_results": {"notes": ["Part of In 5p lies far down, among the s bands, which pull its lower mark down to −11.4 eV, and can pull its centre too, which comes out at −4.65 eV, so neither is given as a value."]}, "run_times": {"this_property": ["Our DFT code, r²SCAN+rVV10 single point with density of states (14 atoms, 75 k-points, 405-point k-mesh for the density of states): 46 s on 16 vCPUs (AMD EPYC)."]}}